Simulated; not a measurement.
{"property": "ideal tensile strength", "host": "Ge", "host_structure": "diamond-cubic", "load": "tension along [1 1 1]", "guest": "Al on 1 of 16 Ge sites", "cell": "Ge15Al", "series": ["The ideal strength of diamond-cubic Ge in tension along [1 1 1], with a guest on 1 of 16 Ge sites", "The ideal strength of diamond-cubic Ge in tension along [1 1 1], by its share of Al on Ge sites"], "definition": "The crystal is stretched along [1 1 1], which is z, with its atoms and the other five stresses relaxed. The x axis is along [1 -1 0]. The guests form an ordered, neutral superlattice, whether or not so much would dissolve. Its planes of guests can set the peak, so a random solution's strength may be quite different. The ideal strength is the first peak of the true stress against the engineering strain, along a path that keeps the cell's periodicity and the symmetry that the load leaves. It is an upper bound for a crystal with no defects, and real ones usually fail far below it.", "method": "r²SCAN, PBEsol and RPBE each relaxed the crystal and followed its own path, in VASP 6.6.1 (a patched build), in a cell of 16 atoms with 216 k-points and Gaussian smearing of 0.1 eV. All values are from plane waves to 600 eV and the PAW datasets Ge_d_GW and Al. Stresses were corrected for the basis's Pulay stress. An optimiser of ours relaxed whatever the load's symmetry leaves free, until what was left should change the stress by about 1% or 0.02 GPa, though a point, even the peak, can be some 6% high where the crystal is about to give way. The highest point was then nudged, within that symmetry, and relaxed again more tightly. A fall of under 2% or 0.1 GPa isn't counted as a peak. The peak is the highest calculated point, so its strain can be off by half a step, and its stress can be about 2% low. HSE06 is a single point at r²SCAN's peak, on 8 k-points. Its stress is the slope of its energy along that path, with r²SCAN's change to the finer mesh added, so it only estimates its own peak. The runs had no spin, and at the highest stress a start from parallel moments found no lower state. With no load, the cell was also relaxed from a shake, which found nothing over 0.015 eV lower. It was then relaxed with each unlike bond of the guest pulled open by 1 Å, which found nothing over 0.01 eV lower. The pure host's path, on its own usual k-mesh, was tested near its highest stress, and further back if it was unstable there. The test took the phonons by finite displacements (Phonopy), at the 16 wavevectors of a supercell of 32 atoms with 54 k-points, and long waves in every direction from the elastic constants under that stress. It misses instabilities at other wavevectors, and any that has healed by that strain. Wavevectors are in the conventional cell's reciprocal vectors. Gaps are those on the k-mesh. There is no spin–orbit coupling, zero-point motion or temperature.", "known_errors": "Values of this sort haven't been checked against measurements. In a sample of cases, a finer k-mesh with less smearing moved most peaks by under 1%, but several metals' by up to 7%. Where a curve pauses, the mesh can also decide whether that pause counts as the first peak, and so change the value severalfold. Single points in a second code, our DFT code, on the same structures gave most peak stresses within 2%, and all over 1 GPa within 6%. Where PBEsol's peak was estimated in the same way as HSE06's, as a test, it missed that functional's own by 1% at the median, but by over 10% in a few cases. With free carriers the first slope is less certain than the peak. On the finer mesh with less smearing it rose by 6% with B in Si, though it didn't move with Si in AlN.", "doubts": ["Some of these results are doubtful; see the notes after them."], "peak_stress_GPa": {"r2SCAN": 15.0, "PBEsol": 13.7, "RPBE": 11.3, "HSE06": 15.3}, "agreement": "The methods span 4 GPa, or 29% of their mean size.", "strain_at_the_peak_percent": {"r2SCAN": 18.6, "PBEsol": 17.5, "RPBE": 17.5}, "how_the_path_ends": {"r2SCAN, PBEsol and RPBE": "The stress passes through a smooth peak."}, "earlier_instability": "Whether a distortion that the path forbids sets in earlier wasn't tested. In r²SCAN, in the pure host, no tested phonon or long wave is clearly unstable at a strain of 15.0%, where the stress is 98% of its highest.", "pure_host_peak_stress_on_the_same_k_points_GPa": {"r2SCAN": 14.6, "PBEsol": 13.6, "RPBE": 10.9}, "change_from_the_pure_host_percent": {"r2SCAN": 2.8, "PBEsol": 1.0, "RPBE": 3.3}, "agreement_on_the_change": "A method is within 2 percentage points of zero, so the sign is unsure. The methods span 2.3 percentage points, or 97% of their mean size.", "unstrained_crystal": {"space_group": "F-43m (216)", "conventional_cell_to_which_the_indices_refer_as_a_mean_over_the_supercell": {"r2SCAN": {"a_ang": 5.694}, "PBEsol": {"a_ang": 5.686}, "RPBE": {"a_ang": 5.824}}, "volume_that_the_guest_adds_good_to_about_1_r2SCAN_ang3": 2.6, "structure_r2SCAN": {"cell_ang": [[-4.026, -2.325, 6.575], [4.026, -2.325, 6.575], [0.0, 4.649, 6.575]], "atoms_ang": ["Ge 0.000 0.000 2.450", "Ge 0.000 2.302 3.304", "Ge 0.000 2.340 5.759", "Ge 1.993 -1.151 3.304", "Ge 2.026 -1.170 5.759", "Ge 1.993 1.151 6.559", "Ge 2.019 1.166 9.038", "Ge -1.993 -1.151 3.304", "Ge -2.026 -1.170 5.759", "Ge -1.993 1.151 6.559", "Ge -2.019 1.166 9.038", "Ge 0.000 -2.302 6.559", "Ge 0.000 -2.332 9.038", "Ge 0.000 0.000 9.864", "Ge 0.000 0.000 12.336", "Al 0.000 0.000 0.000"]}}, "path_r2SCAN": {"columns": ["strain_percent", "stress_GPa", "energy_meV_per_atom", "volume_change_percent", "strain_along_x_percent", "strain_along_y_percent", "the_Ge–Ge_bond_that_stretches_most_ang", "gap_eV"], "rows": ["0.0 | 0.03 | 0.0 | 0.0 | 0.0 | 0.0 | 2.479 | 0.0", "1.0 | 1.24 | 0.9 | 0.5 | -0.2 | -0.2 | 2.493 | 0.0", "2.5 | 3.1 | 5.6 | 1.4 | -0.5 | -0.5 | 2.516 | 0.0", "5.0 | 6.0 | 22.0 | 3.1 | -0.9 | -0.9 | 2.558 | 0.0", "7.5 | 8.72 | 48.1 | 4.9 | -1.2 | -1.2 | 2.607 | 0.0", "10.0 | 10.9 | 82.6 | 6.9 | -1.4 | -1.4 | 2.662 | 0.0", "12.5 | 12.8 | 124.3 | 8.8 | -1.7 | -1.7 | 2.726 | 0.0", "15.0 | 14.1 | 171.3 | 10.9 | -1.8 | -1.8 | 2.803 | 0.0", "17.5 | 14.8 | 221.9 | 13.2 | -1.8 | -1.8 | 2.889 | 0.0", "18.6 | 15.0 | 244.5 | 13.9 | -2.0 | -2.0 | 2.935 | 0.0", "20.0 | 14.8 | 273.4 | 15.3 | -2.0 | -2.0 | 2.994 | 0.0", "22.5 | 14.0 | 323.1 | 16.8 | -2.4 | -2.4 | 3.117 | 0.0"]}, "path_PBEsol_strain_percent_and_stress_GPa": "0.0 0.05; 1.0 1.04; 2.5 2.7; 5.0 5.48; 7.5 7.79; 10.0 9.92; 12.5 11.7; 15.0 13.1; 16.2 13.4; 17.5 13.7; 20.0 13.5; 22.5 13.1", "path_RPBE_strain_percent_and_stress_GPa": "0.0 0.07; 1.0 1.03; 2.5 2.33; 5.0 4.76; 7.5 6.83; 10.0 8.65; 12.5 9.88; 15.0 10.8; 17.5 11.3; 20.0 11.0", "at_the_highest_stress_r2SCAN": {"space_group": "R3m (160)", "stresses_xx_yy_zz_yz_xz_xy_GPa_tension_positive": [0.02, 0.02, 15.0, 0.0, 0.0, 0.0], "bonds_in_the_cell_with_their_lengths_unstrained_and_here_ang": ["3 Ge–Ge: 2.48 to 2.94", "1 Ge–Ge: 2.47 to 2.86", "3 Ge–Ge: 2.45 to 2.78", "1 Ge–Al: 2.45 to 2.76", "3 Ge–Al: 2.45 to 2.54", "6 Ge–Ge: 2.45 to 2.51", "3 Ge–Ge: 2.46 to 2.49", "3 Ge–Ge: 2.47 to 2.50", "9 Ge–Ge: 2.48 to 2.51"], "structure": {"cell_ang": [[-3.946, -2.278, 7.798], [3.946, -2.278, 7.798], [0.0, 4.557, 7.798]], "atoms_ang": ["Ge 0.000 0.000 2.884", "Ge 0.000 2.253 3.953", "Ge 0.000 2.313 6.736", "Ge 1.951 -1.126 3.953", "Ge 2.003 -1.156 6.736", "Ge 1.949 1.125 7.793", "Ge 1.979 1.142 10.728", "Ge -1.951 -1.126 3.953", "Ge -2.003 -1.156 6.736", "Ge -1.949 1.125 7.793", "Ge -1.979 1.142 10.728", "Ge 0.000 -2.250 7.793", "Ge 0.000 -2.285 10.728", "Ge 0.000 0.000 11.738", "Ge 0.000 0.000 14.599", "Al 0.000 0.000 0.123"]}}, "gaps_there_on_HSE06's_mesh_eV": {"HSE06": 0.0, "r2SCAN": 0.0}, "notes_on_the_results": {"doubts": ["HSE06's estimate is rough, since on its coarser k-mesh the same estimate of r²SCAN's own stress is 18% off."]}, "run_times": ["r²SCAN relaxation of the crystal, in VASP, 2 runs (2 atoms): 35 to 154 s each on 16 vCPUs (AMD EPYC).", "r²SCAN relaxations of the crystal with its guest, in VASP, 2 runs (16 atoms): 3,167 to 4,022 s each on 32 vCPUs (AMD EPYC).", "r²SCAN relaxation of the crystal, in VASP (16 atoms): 9,055 s on 32 vCPUs (AMD EPYC).", "r²SCAN relaxations along the path, in VASP, 8 runs (16 atoms): 1,459 to 2,871 s each on 32 vCPUs (AMD EPYC, Intel Xeon).", "r²SCAN relaxations along the path, in VASP, 3 runs (2 atoms): 599 to 1,359 s each on 16 vCPUs (AMD EPYC).", "r²SCAN phonons and stiffness of the unstrained crystal, in VASP (32 atoms): 3,230 s on 32 vCPUs (AMD EPYC).", "r²SCAN phonons and stiffness of the strained crystal, in VASP (32 atoms): 3,542 s on 32 vCPUs (AMD EPYC).", "r²SCAN single point at the peak, and a trial of moments, in VASP (16 atoms): 1,610 s on 32 vCPUs (Intel Xeon).", "HSE06 single point at the peak, in VASP (16 atoms): 3,367 s on 32 vCPUs (AMD EPYC).", "r²SCAN single point at the peak, in VASP (16 atoms): 249 s on 32 vCPUs (Intel Xeon).", "PBEsol relaxation of the crystal, in VASP (16 atoms): 183 s on 32 vCPUs (AMD EPYC).", "PBEsol relaxations along the path, in VASP, 4 runs (16 atoms): 1,243 to 2,305 s each on 32 vCPUs (AMD EPYC, Intel Xeon).", "PBEsol relaxation of the crystal, in VASP (2 atoms): 47 s on 16 vCPUs (AMD EPYC).", "PBEsol relaxations along the path, in VASP (2 atoms): 246 s on 16 vCPUs (AMD EPYC).", "RPBE relaxation of the crystal, in VASP (16 atoms): 1,001 s on 32 vCPUs (Intel Xeon).", "RPBE relaxations along the path, in VASP, 4 runs (16 atoms): 1,626 to 3,733 s each on 32 vCPUs (AMD EPYC, Intel Xeon).", "RPBE relaxation of the crystal, in VASP (2 atoms): 286 s on 16 vCPUs (AMD EPYC).", "RPBE relaxations along the path, in VASP (2 atoms): 267 s on 16 vCPUs (Intel Xeon)."]}